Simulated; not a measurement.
{"formula": "ScB12C2", "space_group": "Imma", "property": "Bader charges", "method": {"name": "r²SCAN, with Bader's analysis of the density", "program": "our DFT code", "known_error": "In our tests on over 100 crystals, our DFT code's and VASP's mean charges of an element differed by 0.01 e in the median, and by about 0.3 e at most, in perchlorates, where our DFT code's match a calculation with all the electrons."}, "notes": ["Sites are numbered by element in the order of the structure's list, and are given only where an element's atoms differ by 0.05 e or more.", "A Bader charge is not an oxidation state: in a salt it's usually smaller, and in an alloy it also counts how the atoms share the space.", "Our own script averages the atoms' charges, and gives any maximum of the density on a bond between two like atoms of a non-metal or metalloid to those atoms.", "Electrons between the atoms, as in an electride, count as an atom's unless the density has a maximum there."], "caution": "The crystal's structure or ground state is in some doubt; see the notes after the results.", "structure": {"cell": {"a": 5.579, "b": 9.894, "c": 7.922}, "sites": [["Sc", "4e", 0, 0.25, 0.1494], ["B", "8h", 0, 0.0966, 0.6787], ["B", "8h", 0, 0.1672, 0.4732], ["B", "16j", 0.1632, 0.0608, 0.3396], ["B", "16j", 0.2388, 0.0858, 0.948], ["C", "8h", 0, 0.1632, 0.869]], "relaxed_in": "r²SCAN", "starting_structure": "a guess, made by putting other elements into another crystal's structure, and relaxing or resizing it with learned potentials"}, "values": {"mean_charges_e": {"Sc": 1.6, "B": 0.16, "C": -1.75}, "charges_of_unlike_sites_e": {"B1": 0.63, "B2": -0.12, "B3": -0.3, "B4": 0.52}, "mean_basin_volumes_Å3": {"Sc": 9.9, "B": 6.3, "C": 11.7}}, "ground_state": {"method": "r²SCAN", "program": "our DFT code", "energy_above_hull_meV_per_atom": 5, "magnetic_order": "antiferromagnetic"}, "notes_on_the_results": {"notes": ["The remaining notes are on the crystal's structure and ground state.", "DFT often gives a metal weak moments that the real one lacks, so this one's may not be real.", "The ground state's Fermi level lies about 1.5 eV above a gap of about 0.8 eV, with 4 electrons between them for every 60 atoms."]}, "run_times": {"this_property": ["Our DFT code, r²SCAN single point with Bader charges (60 atoms, 250 k-points, spin-polarised): 2.6 min on 16 vCPUs (AMD EPYC)."]}}